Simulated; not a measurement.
{"series": "Adsorption of ethyl compounds, EtX, on hydroxylated monoclinic HfO₂(001), with 7.6 bridging OH per nm²", "what_changes": "the head group X", "about": "These values are gathered from the members' own records, and the series may have further members that aren't given here. A pair of members is compared in the methods that have both. The methods disagree on it if two put it in opposite orders, each by more than any stated margin, and it's otherwise too close to tell if one is within that margin. Signs are counted likewise. A percentage is null where the mean size is within the margin. Agreement between methods doesn't show that they're right.", "quantities": [{"quantity": "adsorption energy, in eV", "methods_and_checks": ["Plane-wave PAW DFT, with one adsorbate in a periodic slab's cell. A learned potential proposed the poses, r²SCAN+rVV10 relaxed the best, and the other functionals took its lowest structure, which they relaxed again on metals and left as it was elsewhere, so another form may be lower in them. Each value is for the lowest structure found in which the adsorbate stays whole, counted from the clean slab and the free adsorbate, and is negative for binding. A member that reacted in every start, or in effect in its lowest structure, is missing. Reactions weren't searched for and no barrier was calculated, so a member with no remark on a lower product may be only metastable too. Members can also differ in their cell, as each one's coverage shows, and unlike surfaces in their slab's thickness and in how fully they're ended."], "members": [{"member": "C2H6", "note": "0.9 per nm²; no bond to the surface; its class is unchecked against measurements", "r²SCAN+rVV10": -0.34, "rev-vdW-DF2": -0.25, "RPBE-D3": -0.32, "HSE06-D3": -0.35, "ωB97M-V": -0.36}, {"member": "EtOH", "note": "0.9 per nm²; O bonded to the surface's Hf at 2.35 Å, hydrogen-bonded; its class is unchecked against measurements", "r²SCAN+rVV10": -1.22, "rev-vdW-DF2": -1.04, "RPBE-D3": -0.95, "HSE06-D3": -1.13, "ωB97M-V": -1.23}, {"member": "EtSH", "note": "0.9 per nm²; S bonded to the surface's Hf at 2.87 Å, hydrogen-bonded; its class is unchecked against measurements", "r²SCAN+rVV10": -0.93, "rev-vdW-DF2": -0.78, "RPBE-D3": -0.73, "HSE06-D3": -0.97, "ωB97M-V": -0.93}], "agreement": {"margin": 0.05, "all methods": {"on_each_member's_sign": {"agree": 3, "disagree": 0}, "on_each_pair's_order": {"agree": 3, "disagree": 0}}, "rev-vdW-DF2 against r²SCAN+rVV10": {"on_each_member's_sign": {"agree": 3, "disagree": 0}, "on_each_pair's_order": {"agree": 3, "disagree": 0}, "mean_difference": 0.14, "mean_absolute_difference_as_percent_of_the_mean_size": 16.9, "mean_absolute_difference_in_changes_between_members_as_percent_of_their_mean_size": 10.2}, "RPBE-D3 against r²SCAN+rVV10": {"on_each_member's_sign": {"agree": 3, "disagree": 0}, "on_each_pair's_order": {"agree": 3, "disagree": 0}, "mean_difference": 0.163, "mean_absolute_difference_as_percent_of_the_mean_size": 19.7, "mean_absolute_difference_in_changes_between_members_as_percent_of_their_mean_size": 28.4}, "HSE06-D3 against r²SCAN+rVV10": {"on_each_member's_sign": {"agree": 3, "disagree": 0}, "on_each_pair's_order": {"agree": 3, "disagree": 0}, "mean_difference": 0.0133, "mean_absolute_difference_as_percent_of_the_mean_size": 5.6, "mean_absolute_difference_in_changes_between_members_as_percent_of_their_mean_size": 14.8}, "ωB97M-V against r²SCAN+rVV10": {"on_each_member's_sign": {"agree": 3, "disagree": 0}, "on_each_pair's_order": {"agree": 3, "disagree": 0}, "mean_difference": -0.01, "mean_absolute_difference_as_percent_of_the_mean_size": 1.2, "mean_absolute_difference_in_changes_between_members_as_percent_of_their_mean_size": 2.3}}}]}